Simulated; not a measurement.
{"material": "Cmcm InBr(110) on F-43m ScAuSn(110)", "family": "junctions of semiconductors and insulators", "design": {"substrate": "ScAuSn", "film": "InBr", "fit": 1}, "method": "One abrupt interface between two stoichiometric slabs in vacuum, at 0 K, with the film strained to the substrate. Indices are on the axes of each space group's standard setting. Each crystal was relaxed beforehand in r²SCAN+rVV10 in VASP. The learned potential PET-MAD ranked its faces and endings, and with D3 chose the arrangement, and but for magnetic metals and some other magnets set the film's thinning and inner displacements and each slab's far face, which DFT holds as they are. r²SCAN+rVV10 in our DFT code (PAW, 480 eV, dipole correction) relaxed up to 6 Å on each side of the interface, and the same atoms of each slab alone, for up to three pairs of endings. The values are those of the pair with the highest work of separation less the cost of its two cuts, which is the potential's less what the bare slabs gain in DFT. Band edges are those of the unstrained bulk crystals in HSE06, plus any spin–orbit shift from r²SCAN in VASP, lined up by the atoms' potentials in each slab's middle, and followed to the interface along any field there.", "check_against_measurements": {"summary": "The valence offsets were compared with published measurements on 103 pairs, whatever face was measured, and the conduction offsets on 40, many of them derived from measured gaps. They were 0.91 and 0.93 eV off (root mean square). Half of the valence offsets were within 0.38 eV, but 19 missed by over 1 eV, and the worst by 3.9 eV. Sorted afterwards, those with a face that is said to be made neutral by a partly filled plane, or with a warning of a field, did no better than predicting no change, and those with a gap of over 6 eV were about 1.2 eV off. The work and the dipole are unchecked. About a fifth of the library was added after this comparison: most of its magnets, ordered alloys and semimetals, every crystal of over 24 atoms, and those with Pr, Nd or a noble gas.", "properties": {"valence offset": {"bar": "missed, with a mean error in a change of 0.92 eV, against a bar of 0.35 and 1.76 for predicting no change", "least_change_taken_as_resolved": "0.95 eV"}, "conduction offset": {"bar": "missed, with a mean error in a change of 0.70 eV, against a bar of 0.35 and 1.42 for predicting no change", "least_change_taken_as_resolved": "0.95 eV"}}}, "known_limit": "Our DFT code often warns that a k-mesh, which is shifted off Γ, lacks the crystal's symmetry. For 107 bulk crystals with that warning, the HSE06 gaps were within 0.1 eV of VASP's. Its effect on the slabs is untested.", "warnings": ["Nothing tests how far the two crystals would react in time, or whether this interface could be grown. Other faces, endings or oxygen contents can give very different values."], "caution": "Some of these results are doubtful; see the notes after them.", "substrate": {"formula": "ScAuSn", "space_group": "F-43m", "lattice_lengths_A": [6.45, 6.45, 6.45], "face": "(110)", "cells_in_the_ending": 1, "outer_planes_before_relaxing": "ScAuSn, ScAuSn at 2.3 Å", "on_the_relaxed_bare_face": "each element's outermost atom lies at a depth of 0.0 Å for Sn, 0.3 Å for Sc and 0.3 Å for Au", "hse06_gap_eV": 0.16, "r2scan_rvv10_gap_without_spin_orbit_coupling_eV": 0.22, "spin_orbit_coupling_included": true, "bare_ionisation_energy_eV": 4.16, "bare_electron_affinity_eV": 4.01}, "film": {"formula": "InBr", "space_group": "Cmcm", "lattice_lengths_A": [4.499, 12.216, 4.54], "face": "(110)", "cells_in_the_ending": 1, "outer_planes_before_relaxing": "In, Br at 1.0 Å, Br at 2.3 Å", "on_the_relaxed_bare_face": "each element's outermost atom lies at a depth of 0.0 Å for In and 0.9 Å for Br", "note": "The lattice lengths are the unstrained crystal's, and the bare levels the strained film's.", "hse06_gap_eV": 1.31, "r2scan_rvv10_gap_without_spin_orbit_coupling_eV": 1.1, "spin_orbit_coupling_included": true, "bare_ionisation_energy_eV": 4.63, "bare_electron_affinity_eV": 3.33}, "fit": "1 cell of InBr(110) on 1 of ScAuSn(110), with [001] along [1-10], in 29.4 Å² and 54 atoms; the film is strained by +0.5% and −0.9% in the plane and +0.6% along its normal", "values": {"valence_offset_eV": -0.89, "conduction_offset_eV": 0.26, "work_of_separation_J_per_m2": 1.31, "shortest_distance_across_A": 2.68, "interface_dipole_eV": -0.42, "alignment": "straddling (type I), with the lower conduction edge in ScAuSn and the higher valence edge in ScAuSn"}, "standard_errors": {}, "definitions": {"valence_offset_eV": "The film's valence edge less the substrate's.", "conduction_offset_eV": "The film's conduction edge less the substrate's.", "work_of_separation_J_per_m2": "The energy to part the interface into two relaxed slabs, with the film still strained.", "shortest_distance_across_A": "The shortest distance between an atom of the substrate and one of the film.", "interface_dipole_eV": "How far joining raises the film's levels against the substrate's, from where a common vacuum level puts them."}, "search": ["the learned potential PET-MAD, with D3's dispersion, relaxed 32 placings of 2 pairs of endings, and has a work of separation of 1.27 J/m² for this one", "ScAuSn ends, before relaxing and in one cell of its face, in ScAuSn, ScAuSn at 2.3 Å", "InBr ends, before relaxing and in one cell of its face, in In, Br at 1.0 Å, Br at 2.3 Å"], "other_endings": ["in the same DFT with InBr ending in Br, In at 1.0 Å, In at 1.9 Å, Br at 2.9 Å, which ranks 0.10 J/m² behind: valence offset −0.74 eV, conduction offset +0.41 eV, dipole +0.34 eV and work of separation 1.23 J/m², with a bare ionisation energy of 5.24 eV for InBr and Br–Au nearest across (its joined cell's furthest atom, of In, moved 0.74 Å)"], "bonding": "shortest distance across 2.68 Å (Br–Sc, the film's atom first); contacts within 1.17 times their covalent radii and 0.7 Å of both atoms' shortest: Br–Sc 3.4 per nm² at 2.68 Å, In–Sn 6.8 per nm² at 2.96 Å, In–Sc 6.8 per nm² at 3.06 Å", "structure": {"cell_A": [[4.561, 0.0, 0.0], [0.0, 6.45, 0.0], [0.0, 0.0, 60.48]], "symbols": "Sc Au Sn Sc Au Sn Sc Au Sn Sc Au Sn Sc Au Sn Sc Au Sn Sc Au Sn Sc Au Sn Sc Au Sn Sc Au Sn In Br Br In In Br Br In In Br Br In In Br Br In In Br Br In In Br Br In", "substrate_atoms": 30, "positions_from_the_learned_potential_A": [[2.28, 3.28, 7.15], [4.56, 4.96, 7.09], [2.28, 0.13, 6.81], [0.0, 0.0, 9.31], [2.28, 1.58, 9.34], [4.56, 3.2, 9.32], [2.28, 3.22, 11.61], [0.0, 4.84, 11.61], [2.28, 0.0, 11.61], [4.56, 0.0, 13.89], [2.28, 1.61, 13.89], [0.0, 3.22, 13.89], [2.28, 3.22, 16.17], [4.56, 4.84, 16.17], [2.28, 0.0, 16.17], [0.0, 0.0, 18.45], [2.28, 1.61, 18.45], [4.56, 3.22, 18.45], [2.28, 3.22, 20.73], [0.0, 4.84, 20.73], [2.28, 0.0, 20.73], [0.0, 0.0, 23.01], [2.28, 1.61, 23.01], [0.0, 3.22, 23.01], [2.28, 3.23, 25.25], [0.0, 4.84, 25.3], [2.28, 6.41, 25.27], [0.01, 6.41, 27.74], [2.29, 1.59, 27.47], [0.01, 3.22, 27.58], [2.28, 5.37, 53.67], [2.29, 2.56, 52.78], [0.01, 5.66, 51.61], [0.02, 2.73, 50.66], [2.29, 0.49, 49.42], [2.29, 4.14, 48.5], [0.01, 0.76, 47.22], [0.01, 4.41, 46.18], [2.29, 2.03, 45.3], [2.29, 5.68, 44.25], [0.01, 2.3, 42.97], [0.01, 5.96, 41.93], [2.29, 3.57, 41.05], [2.29, 0.78, 40.0], [0.01, 3.84, 38.73], [0.01, 1.05, 37.68], [2.29, 5.11, 36.81], [2.29, 2.32, 35.76], [0.01, 5.37, 34.49], [0.0, 2.59, 33.44], [2.28, 0.26, 32.5], [2.29, 3.86, 31.5], [0.0, 0.47, 30.36], [2.29, 4.64, 28.85]], "relaxed_positions_A": [[2.28, 3.28, 7.15], [4.56, 4.96, 7.09], [2.28, 0.13, 6.81], [0.0, 0.0, 9.31], [2.28, 1.58, 9.34], [4.56, 3.2, 9.32], [2.28, 3.22, 11.61], [0.0, 4.84, 11.61], [2.28, 0.0, 11.61], [4.56, 0.0, 13.89], [2.28, 1.61, 13.89], [0.0, 3.22, 13.89], [2.28, 3.22, 16.17], [4.56, 4.84, 16.17], [2.28, 0.0, 16.17], [0.0, 0.0, 18.45], [2.28, 1.61, 18.45], [4.56, 3.22, 18.45], [2.28, 3.22, 20.73], [0.0, 4.84, 20.73], [2.28, 0.0, 20.73], [0.0, 0.0, 23.01], [2.28, 1.61, 23.01], [0.0, 3.22, 23.01], [2.28, 3.22, 25.28], [0.0, 4.82, 25.3], [2.28, 6.4, 25.26], [0.0, 6.41, 27.69], [2.28, 1.6, 27.44], [0.0, 3.23, 27.62], [2.28, 5.4, 53.62], [2.28, 2.59, 52.74], [0.0, 5.69, 51.56], [0.01, 2.76, 50.61], [2.29, 0.52, 49.37], [2.29, 4.17, 48.45], [0.01, 0.79, 47.18], [0.0, 4.44, 46.13], [2.28, 2.06, 45.25], [2.29, 5.71, 44.21], [0.01, 2.33, 42.93], [0.0, 5.99, 41.89], [2.28, 3.6, 41.01], [2.29, 0.81, 39.96], [0.01, 3.87, 38.68], [0.0, 1.08, 37.64], [2.28, 5.14, 36.76], [2.29, 2.35, 35.71], [0.0, 5.37, 34.45], [0.0, 2.6, 33.4], [2.28, 0.25, 32.5], [2.28, 3.89, 31.46], [0.0, 0.52, 30.32], [2.28, 4.7, 28.82]], "largest_force_eV_per_A": 0.025}, "notes_on_the_results": {"warnings": ["The joined cell has next to no gap in r²SCAN, so the offsets depend on how the states there are filled.", "The joined cell has rearranged, moving an atom of In in InBr by 2.4 Å, and another search could end elsewhere."]}, "run_times": ["structure search with the learned potential PET-MAD and D3 (54 atoms): 115 s on 16 vCPUs (AMD EPYC).", "r²SCAN+rVV10 potentials and edges of a bulk crystal in our DFT code, 2 runs (3 to 4 atoms): 4 to 7 s each on 16 vCPUs (AMD EPYC).", "HSE06 band edges of a bulk crystal in our DFT code, 2 runs (3 to 4 atoms): 8 to 10 s each on 16 vCPUs (AMD EPYC).", "r²SCAN+rVV10 relaxation of a slab in our DFT code, 5 runs (24 to 54 atoms): 23 to 130 s each on 16 vCPUs (AMD EPYC).", "r²SCAN+rVV10 single point of a slab in our DFT code, 5 runs (24 to 54 atoms): 25 to 173 s each on 16 vCPUs (AMD EPYC, Intel Xeon)."]}